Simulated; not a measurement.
{"property": "how strain changes a point defect's energies", "host": "In0.5Ga0.5As ordered in (001) planes", "formula": "InGaAs2", "defect": "Be on a site of Ga paired with a vacancy of As", "symbol": "Be_Ga–v_As", "method": "Plane-wave PAW DFT, in a supercell of 256 sites with one k-point away from Γ, Gaussian smearing of 0.01 eV and no symmetry, at 0 K and without vibrations, dispersion or spin–orbit coupling. Each charge starts from its own lowest site, structure and spin, which a search of many sites, rebonded shapes and random moves had found in r²SCAN and HSE06, without strain and with an older build. Other low shapes or spins were tried again here, and any that came lower was taken. HSE06 relaxed the atoms to 0.005 eV/Å without strain, and to 0.01 at each strain of the series. DD-r²SCAN and r²SCAN each moved the atoms again, without strain. Each method has its own lattice and elastic constants, and its cutoff's middle is 390 eV in HSE06, 450 eV in DD-r²SCAN and 450 eV in r²SCAN. DD-r²SCAN is a dielectric-dependent global hybrid on r²SCAN, whose 8.0% of exact exchange is the inverse of r²SCAN's optical permittivity. Each relaxed cell was searched for lower electronic states. A strained one starts from the unstrained structure and magnetic order, so another form may come lower under strain. Dipoles come from the stress less the perfect supercell's, averaged over the defect's own symmetry. Charged formation energies have Kumagai and Oba's correction, with r²SCAN's static permittivity and its slope in the strain. Their dipoles take the band edge's own slope, in place of the program's estimated offset.", "known_error": "Against measurements, and as a share of their mean size, HSE06 missed the volumes of 12 dopants in Si, Ge, GaAs and diamond by 20% on average, the pressure shifts of 16 levels in Si, Ge, GaAs and InP by 19%, and the traceless dipoles of 6 defects in Si and diamond by 26%, with every clear sign right. Most of those levels' shifts are largely the band's own. No other host was checked, and so no oxide or nitride.", "definitions": "Strain and stress are positive in tension. The conventional cell's a lies along x and its b in the plane of x and y, and tensors are listed as xx, yy, zz, yz, xz and xy. The elastic dipole is minus the formation energy's slope in the strain, with the atoms' chemical potentials fixed. The relaxation volume is that energy's slope in the pressure, where 1 Å³ is 6.24 meV/GPa. It's the crystal's change of volume at a fixed number of sites. An atom's listed neighbours are only its nearest, and may leave out bonds that are over about a tenth longer. So these volumes and the series leave out the new site that a vacancy's atom may take elsewhere, which its formation volume and enthalpy would include. This ordered cell's [1 0 0] is zinc blende's [1 1 0]. A charged defect's values depend on where its electrons go, and have the Fermi level tied to the valence band's top unless they name the conduction band. Where a strain splits either edge, dipoles and slopes take its mean, while the series takes the highest valence state and the lowest conduction one. Under biaxial strain the crystal is a film on the named plane with a free face, and under uniaxial stress a bar along the named direction with free sides, both by linear elasticity. Slopes are for the printed orientation under each equivalent plane or direction. The series takes at each sign the one that lowers the energy most, as if the defect could turn. Each charge is oriented and turned by itself, so the difference of two charges' printed slopes needn't be a level's. The values hold only for the printed form and its copies under the host's symmetry. Any form on an unlike site or along an unlike bond wasn't strained, though it can lie close in energy and have slopes of the other sign.", "notes": [], "host_crystal": {"space_group": "P-4m2", "a_b_c_Å": {"HSE06": [4.16, 4.16, 5.926], "DD-r²SCAN": [4.144, 4.144, 5.91], "r²SCAN": [4.153, 4.153, 5.922]}, "volume_per_atom_Å3": {"HSE06": 25.64, "DD-r²SCAN": 25.38, "r²SCAN": 25.54}, "bulk_modulus_GPa": {"HSE06": 64, "DD-r²SCAN": 66, "r²SCAN": 64}, "elastic_constants_in_HSE06_GPa": {"C11": 119, "C12": 24, "C13": 47, "C33": 100, "C44": 47, "C66": 25}, "band_gap_eV": {"HSE06": 0.61, "DD-r²SCAN": 0.67, "r²SCAN": 0.3}, "gap_under_pressure_meV_per_GPa": {"HSE06": 103.9, "DD-r²SCAN": 99.5, "r²SCAN": 96.0}, "dipole_to_add_per_unit_charge_for_the_conduction_band_in_HSE06_eV": [5.9, 5.9, 8.3, 0.0, 0.0, 0.0]}, "states": [{"charge": 2, "net_spin_μB": 0, "structure_in_HSE06": {"point_group_within_0.04_Å": "m", "in_words": "One Be has 3 As at 2.21 to 2.23 Å, and lies 0.64 Å from a site of Ga, which in the perfect crystal has 4 neighbours at a mean 2.49 Å. A site of As, which in the perfect crystal has 4 neighbours at a mean 2.56 Å, is empty, with 1 Ga at 3.12 Å, 1 Be at 3.13 Å and 2 In at 3.14 Å from its middle. The host's other largest moves are Ga by 0.63 Å, In by 0.52 Å and In by 0.52 Å.", "nearest_atoms_Å": ["Be 1.31 0.00 0.85", "As 2.83 0.00 -0.76", "As 0.79 -1.95 1.80", "As 0.79 1.95 1.80", "Ga -3.92 0.00 0.85", "In -1.30 -2.49 -2.77", "In -1.30 2.49 -2.77"]}, "Bader_charges_and_volumes_in_HSE06": "Be +1.56 e and 3.7 Å³; the perfect host's As -0.83 e and 31.3 Å³; the perfect host's Ga +0.83 e and 17.1 Å³; the perfect host's In +0.84 e and 22.9 Å³", "elastic_dipole_eV": {"HSE06": [10.8, 3.0, 1.3, 0.0, 0.3, 0.0], "DD-r²SCAN": [11.0, 2.8, 1.3, 0.0, 0.2, 0.0], "r²SCAN": [10.8, 2.7, 1.3, 0.0, 0.2, 0.0]}, "relaxation_volume_Å3": {"HSE06": 12.8, "DD-r²SCAN": 12.4, "r²SCAN": 12.6}, "relaxation_volume_with_the_Fermi_level_at_the_conduction_band_Å3": {"HSE06": 46.1, "DD-r²SCAN": 44.3, "r²SCAN": 43.3}, "slopes_of_the_formation_energy": {"meV_per_%_of_biaxial_strain": {"(0 0 1)": {"HSE06": -125, "DD-r²SCAN": -126, "r²SCAN": -122}}, "meV_per_%_of_strain_under_uniaxial_stress": {"[1 0 0]": {"HSE06": -101, "DD-r²SCAN": -103, "r²SCAN": -101}, "[0 1 0]": {"HSE06": -21, "DD-r²SCAN": -20, "r²SCAN": -19}}}}, {"charge": 0, "net_spin_μB": 0, "structure_in_HSE06": {"point_group_within_0.04_Å": "m", "in_words": "One Be has 3 As at 2.22 to 2.23 Å, and lies 0.60 Å from a site of Ga, which in the perfect crystal has 4 neighbours at a mean 2.49 Å. A site of As, which in the perfect crystal has 4 neighbours at a mean 2.56 Å, is empty, with 2 In at 2.14 Å, 1 Ga at 3.02 Å and 1 Be at 3.09 Å from its middle. The host's other largest moves are In by 0.57 Å, In by 0.56 Å, Ga by 0.53 Å and As by 0.30 Å.", "nearest_atoms_Å": ["Be 0.00 -1.30 -0.84", "In 1.52 1.30 2.35", "In -1.52 1.30 2.35", "As 0.00 -2.84 0.76", "As 1.94 -0.80 -1.82", "As -1.94 -0.80 -1.82", "Ga 0.00 3.84 -0.79", "As -3.86 1.29 0.90"]}, "Bader_charges_and_volumes_in_HSE06": "Be +1.56 e and 3.7 Å³", "elastic_dipole_eV": {"HSE06": [-17.3, -1.7, -6.8, 0.8, 0.0, 0.0], "DD-r²SCAN": [-17.4, -1.9, -7.2, 0.8, 0.0, 0.0], "r²SCAN": [-17.1, -2.0, -7.2, 0.8, 0.0, 0.0]}, "relaxation_volume_Å3": {"HSE06": -21.7, "DD-r²SCAN": -21.6, "r²SCAN": -22.0}, "slopes_of_the_formation_energy": {"meV_per_%_of_biaxial_strain": {"(0 0 1)": {"HSE06": 126, "DD-r²SCAN": 125, "r²SCAN": 121}}, "meV_per_%_of_strain_under_uniaxial_stress": {"[1 0 0]": {"HSE06": 141, "DD-r²SCAN": 140, "r²SCAN": 136}, "[0 1 0]": {"HSE06": -18, "DD-r²SCAN": -18, "r²SCAN": -17}}}}], "levels": [{"transition": "(+2/0)", "notes": ["In DD-r²SCAN and r²SCAN it lies outside the gap."], "above_the_valence_band_eV": {"HSE06": 0.07, "DD-r²SCAN": -0.04, "r²SCAN": -0.21}, "growth_of_its_distance_from_the_valence_band_meV_per_GPa": {"HSE06": -108, "DD-r²SCAN": -106, "r²SCAN": -108}, "growth_of_its_distance_from_the_conduction_band_meV_per_GPa": {"HSE06": 211, "DD-r²SCAN": 205, "r²SCAN": 204}}], "agreement_of_the_methods": "Each of the defect's volumes and slopes has 3 methods. Of the 11 that aren't close to zero, they agree on every sign, and their range is a median 4% of the largest size. They agree on the order of the charges' volumes.", "series_in_HSE06": {"hydrostatic_pressure": {"volume_change_%": [-1.5, 0.0, 1.5], "pressure_GPa": [1.0, 0.0, -0.92], "band_gap_eV": [0.708, 0.608, 0.509], "charge_+2": {"change_in_formation_energy_meV": [72, 0, -80], "the_same_at_the_conduction_band_meV": [272, 0, -278], "mean_distance_from_Be_to_its_3_nearest_As_Å": [2.213, 2.226, 2.24], "mean_distance_from_an_empty_site_of_As_to_its_neighbours_Å": [3.099, 3.133, 3.165]}, "charge_0": {"change_in_formation_energy_meV": [-139, 0, 121], "mean_distance_from_Be_to_its_3_nearest_As_Å": [2.215, 2.228, 2.24], "mean_distance_from_an_empty_site_of_As_to_its_neighbours_Å": [2.561, 2.598, 2.632]}, "(+2/0)_above_the_valence_band_eV": [-0.031, 0.074, 0.175], "notes": ["At -1.5%, (+2/0) lies in the valence band, so the charge +2 isn't stable in the gap there, though the supercell holds it."]}, "biaxial_strain_on_(0 0 1)": {"strain_%": [-2.0, -1.0, 0.0, 1.0, 2.0], "stress_GPa": [-2.12, -1.02, 0.0, 0.96, 1.85], "volume_change_per_unit_strain": 1.05, "band_gap_eV": [0.675, 0.645, 0.608, 0.566, 0.484], "rise_of_the_valence_top_beyond_its_mean_slope_meV": [7, 2, 0, 1, 41], "what_spin–orbit_coupling_would_add_to_that_rise_meV": [1, 0, 0, 0, -10], "charge_+2": {"change_in_formation_energy_meV": [220, 118, 0, -131, -202], "the_same_at_the_conduction_band_meV": [354, 192, 0, -215, -450], "mean_distance_from_Be_to_its_3_nearest_As_Å": [2.206, 2.216, 2.226, 2.237, 2.247], "mean_distance_from_an_empty_site_of_As_to_its_neighbours_Å": [3.084, 3.109, 3.133, 3.156, 3.18]}, "charge_0": {"change_in_formation_energy_meV": [-288, -135, 0, 117, 217], "mean_distance_from_Be_to_its_3_nearest_As_Å": [2.209, 2.218, 2.228, 2.237, 2.247], "mean_distance_from_an_empty_site_of_As_to_its_neighbours_Å": [2.567, 2.582, 2.598, 2.613, 2.63]}, "(+2/0)_above_the_valence_band_eV": [-0.18, -0.052, 0.074, 0.198, 0.284], "notes": ["At -2% and -1%, (+2/0) lies in the valence band, so the charge +2 isn't stable in the gap there, though the supercell holds it."]}, "uniaxial_stress_along_[1 0 0]_unless_another_is_named": {"strain_%": [-1.0, 0.0, 1.0], "stress_GPa": [-0.99, 0.0, 0.95], "volume_change_per_unit_strain": 0.52, "band_gap_eV": [0.587, 0.608, 0.552], "rise_of_the_valence_top_beyond_its_mean_slope_meV": [39, 0, 36], "what_spin–orbit_coupling_would_add_to_that_rise_meV": [-29, 0, -25], "charge_+2": {"direction": ["[0 1 0]", null, "[1 0 0]"], "change_in_formation_energy_meV": [94, 0, -34], "the_same_at_the_conduction_band_meV": [52, 0, -146], "mean_distance_from_Be_to_its_3_nearest_As_Å": [2.219, 2.226, 2.229], "mean_distance_from_an_empty_site_of_As_to_its_neighbours_Å": [3.123, 3.133, 3.146]}, "charge_0": {"direction": ["[1 0 0]", null, "[0 1 0]"], "change_in_formation_energy_meV": [-144, 0, -24], "mean_distance_from_Be_to_its_3_nearest_As_Å": [2.221, 2.228, 2.23], "mean_distance_from_an_empty_site_of_As_to_its_neighbours_Å": [2.599, 2.598, 2.613]}, "(+2/0)_above_the_valence_band_eV": [-0.045, 0.074, 0.08], "notes": ["At -1%, (+2/0) lies in the valence band, so the charge +2 isn't stable in the gap there, though the supercell holds it."]}}, "run_times": ["r²SCAN relaxation and search for lower states of the perfect supercell, in the DFT code (256 atoms): 312 s on 32 vCPUs (AMD EPYC).", "r²SCAN relaxation, in the DFT code, 5 runs (255 atoms): 360 to 763 s each on 16 vCPUs (AMD EPYC 9755, Intel Xeon 6975P-C).", "HSE06 relaxation and search for lower states of the perfect supercell, in the DFT code (256 atoms): 104 s on one H200.", "HSE06 relaxation and search for lower states, in the DFT code, 2 runs (255 atoms): 111 to 113 s each on one H100.", "HSE06 relaxations and searches for lower states under strain of the perfect supercell, in the DFT code, 4 runs (256 atoms): 194 to 353 s each on one H200.", "HSE06 relaxations and searches for lower states under strain, in the DFT code, 2 runs (255 atoms): 818 to 819 s each on one H100.", "DD-r²SCAN relaxation and search for lower states of the perfect supercell, in the DFT code (256 atoms): 133 s on one H200.", "DD-r²SCAN relaxation and search for lower states, in the DFT code, 2 runs (255 atoms): 139 to 171 s each on one H100.", "r²SCAN relaxation and search for lower states, in the DFT code, 2 runs (255 atoms): 543 to 633 s each on 32 vCPUs (AMD EPYC 9755)."]}